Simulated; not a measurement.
{"formula": "Ba2ZnGe2", "space_group": "C2/m", "property": "plasma frequency and Fermi velocity", "method": {"name": "r²SCAN", "program": "The DFT code and BoltzTraP2 26.3.1", "known_error": "In our tests on 28 metals, its plasma frequencies missed the measured ones by 13% in the median and were mostly too high, most of all in the magnets Fe and FeSn, at 1.7 and 2.6 times the measured."}, "notes": ["BoltzTraP2 interpolated the bands from 4121 irreducible k-points. The sums over the Fermi surface are at 300 K, without spin–orbit coupling. The plasma frequency is Drude's, unscreened. All electrons are taken to have one mean free path λ, which isn't calculated. Correlations that make electrons heavier are left out."], "caution": "Some of these results are doubtful; see the notes after them.", "structure": {"cell": {"a": 11.32, "b": 5.011, "c": 11.662, "beta": 120.87}, "sites": [["Ba", "4i", 0.0124, 0, 0.3306], ["Ba", "4i", 0.1911, 0, 0.1098], ["Zn", "4i", 0.2839, 0, 0.6469], ["Ge", "4i", 0.3637, 0, 0.454], ["Ge", "4i", 0.4938, 0, 0.1114]], "relaxed_in": "r²SCAN", "starting_structure": "a guess, made by putting other elements into a known structure and scaling its cell"}, "values": {"plasma_frequency_eV": 0.82, "rms_fermi_velocity_1e5_m_per_s": 4.44, "resistivity_times_mean_free_path_1e-16_ohm_m2": 347, "lowest_plasma_frequency_eV": 0.58, "highest_plasma_frequency_eV": 1.04, "resistivity_times_mean_free_path_along_best_axis_1e-16_ohm_m2": 231, "resistivity_times_mean_free_path_along_worst_axis_1e-16_ohm_m2": 597}, "ground_state": {"method": "r²SCAN", "program": "dft", "energy_above_hull_meV_per_atom": 73, "magnetic_order": "none"}, "notes_on_the_results": {"notes": ["The plasma frequency is 1.04 eV along b, 0.76 at 3° from [101] and 0.58 at 5° from [10−1], with a root mean square of 0.82. On their own k-mesh, these sums have 0.037 states per eV and atom at the Fermi level.", "The resistivity times λ is 231 × 10⁻¹⁶ Ω m² along b, 378 at 2° from [101] and 597 at 4° from [10−1], with a harmonic mean of 347.", "In this method it has few carriers, whose number rests on a slight overlap of the bands, so these figures are only rough."]}, "run_times": {"this_property": ["r²SCAN single point with band energies, 10 runs (10 atoms, 192 k-points): from 13 s (bands at 82 k-points) to 73 s (bands at 2,061 k-points) on 16 vCPUs (AMD EPYC), summing to 5.5 min.", "BoltzTraP2, band interpolation and Boltzmann transport, 4 runs (10 atoms): from 2 s (5 bands, 82 irreducible k-points) to 11 s (5 bands, 1,667 irreducible k-points) on 4 vCPUs (AMD EPYC), summing to 18 s.", "BoltzTraP2, band interpolation and Boltzmann transport (10 atoms, 5 bands, 4,121 irreducible k-points): 45 s on 32 vCPUs (AMD EPYC).", "Together these used 1.9 vCPU-hours."]}}